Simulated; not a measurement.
{"material": "I-42d ZnCN₂(110) on P-4m2 AlInAs₂(100) [zincblende (110)]", "family": "junctions of semiconductors and insulators", "design": {"substrate": "AlInAs2", "film": "ZnCN2", "fit": 1}, "method": "One abrupt interface between two stoichiometric slabs in vacuum, at 0 K, with the film strained to the substrate. Indices are on the axes of each space group's standard setting. Each crystal was relaxed beforehand in r²SCAN+rVV10 in VASP. The learned potential PET-MAD ranked its faces and endings, and with D3 chose the arrangement, and but for magnetic metals and some other magnets set the film's thinning and inner displacements and each slab's far face, which DFT holds as they are. r²SCAN+rVV10 in our DFT code (PAW, 480 eV, dipole correction) relaxed up to 6 Å on each side of the interface, and the same atoms of each slab alone, for up to three pairs of endings. The values are those of the pair with the highest work of separation less the cost of its two cuts, which is the potential's less what the bare slabs gain in DFT. Band edges are those of the unstrained bulk crystals in HSE06, plus any spin–orbit shift from r²SCAN in VASP, lined up by the atoms' potentials in each slab's middle, and followed to the interface along any field there.", "check_against_measurements": {"summary": "The valence offsets were compared with published measurements on 103 pairs, whatever face was measured, and the conduction offsets on 40, many of them derived from measured gaps. They were 0.91 and 0.93 eV off (root mean square). Half of the valence offsets were within 0.38 eV, but 19 missed by over 1 eV, and the worst by 3.9 eV. Sorted afterwards, those with a face that is said to be made neutral by a partly filled plane, or with a warning of a field, did no better than predicting no change, and those with a gap of over 6 eV were about 1.2 eV off. The work and the dipole are unchecked. About a fifth of the library was added after this comparison: most of its magnets, ordered alloys and semimetals, every crystal of over 24 atoms, and those with Pr, Nd or a noble gas.", "properties": {"valence offset": {"bar": "missed, with a mean error in a change of 0.92 eV, against a bar of 0.35 and 1.76 for predicting no change", "least_change_taken_as_resolved": "0.95 eV"}, "conduction offset": {"bar": "missed, with a mean error in a change of 0.70 eV, against a bar of 0.35 and 1.42 for predicting no change", "least_change_taken_as_resolved": "0.95 eV"}}}, "known_limit": "Our DFT code often warns that a k-mesh, which is shifted off Γ, lacks the crystal's symmetry. For 107 bulk crystals with that warning, the HSE06 gaps were within 0.1 eV of VASP's. Its effect on the slabs is untested.", "warnings": ["Under this face, AlInAs₂'s ordered cell has planes with unlike shares of In and Al, where a random alloy's are alike. So its bare levels and the values belong to this ordering and ending, and needn't be the alloy's.", "AlInAs₂ is a small ordered cell, which stands for a crystal whose mixed atoms are usually disordered. Its gap and band edges may differ from a random one's by a few tenths of an eV.", "Nothing tests how far the two crystals would react in time, or whether this interface could be grown. Other faces, endings or oxygen contents can give very different values."], "substrate": {"formula": "AlInAs2", "space_group": "P-4m2", "lattice_lengths_A": [4.14, 4.14, 5.898], "face": "(100)", "cells_in_the_ending": 1, "outer_planes_before_relaxing": "AlAs, InAs at 2.1 Å", "on_the_relaxed_bare_face": "each element's outermost atom lies at a depth of 0.0 Å for As, 0.8 Å for Al and 2.2 Å for In", "hse06_gap_eV": 1.4, "r2scan_rvv10_gap_without_spin_orbit_coupling_eV": 1.22, "spin_orbit_coupling_included": true, "bare_ionisation_energy_eV": 5.45, "bare_electron_affinity_eV": 4.05}, "film": {"formula": "ZnCN2", "space_group": "I-42d", "lattice_lengths_A": [8.693, 8.693, 5.449], "face": "(110)", "cells_in_the_ending": 1, "outer_planes_before_relaxing": "N, ZnC at 0.5 Å, N₂ at 0.8 Å, ZnC at 1.1 Å", "on_the_relaxed_bare_face": "each element's outermost atom lies at a depth of 0.0 Å for N, 0.2 Å for C and 0.8 Å for Zn", "note": "The lattice lengths are the unstrained crystal's, and the bare levels the strained film's.", "hse06_gap_eV": 4.92, "r2scan_rvv10_gap_without_spin_orbit_coupling_eV": 3.79, "spin_orbit_coupling_included": true, "bare_ionisation_energy_eV": 7.45, "bare_electron_affinity_eV": 2.53}, "fit": "3 cells of ZnCN₂(110) on 4 of AlInAs₂(100), with [1-1-3] along [021], in 97.7 Å² and 240 atoms; the film is strained by +1.3% and −4.0% in the plane and +0.0% along its normal", "values": {"valence_offset_eV": -1.85, "conduction_offset_eV": 1.67, "work_of_separation_J_per_m2": 0.91, "shortest_distance_across_A": 1.95, "interface_dipole_eV": 0.16, "alignment": "straddling (type I), with the lower conduction edge in AlInAs₂ and the higher valence edge in AlInAs₂"}, "standard_errors": {}, "definitions": {"valence_offset_eV": "The film's valence edge less the substrate's.", "conduction_offset_eV": "The film's conduction edge less the substrate's.", "work_of_separation_J_per_m2": "The energy to part the interface into two relaxed slabs, with the film still strained.", "shortest_distance_across_A": "The shortest distance between an atom of the substrate and one of the film.", "interface_dipole_eV": "How far joining raises the film's levels against the substrate's, from where a common vacuum level puts them."}, "search": ["the learned potential PET-MAD, with D3's dispersion, relaxed 32 placings of 2 pairs of endings, and has a work of separation of 0.83 J/m² for this one", "AlInAs₂ ends, before relaxing and in one cell of its face, in AlAs, InAs at 2.1 Å", "ZnCN₂ ends, before relaxing and in one cell of its face, in N, ZnC at 0.5 Å, N₂ at 0.8 Å, ZnC at 1.1 Å", "AlInAs₂'s indices are on its ordered cell's axes, and its (100) is the (110) face of its parent zincblende"], "other_endings": ["in the same DFT with AlInAs₂ ending in InAs, AlAs at 2.1 Å, which ranks 0.21 J/m² behind: valence offset −1.60 eV, conduction offset +1.92 eV, dipole +0.52 eV and work of separation 0.71 J/m², with a bare ionisation energy of 5.33 eV for AlInAs₂ and N–In nearest across (its joined cell's furthest atom, of N, moved 0.91 Å)"], "bonding": "shortest distance across 1.95 Å (N–Al, the film's atom first); contacts within 1.17 times their covalent radii and 0.7 Å of both atoms' shortest: N–Al 3.1 per nm² at 1.95–2.00 Å, Zn–As 3.1 per nm² at 2.40–2.54 Å", "structure": {"cell_A": [[8.28, 5.898, 0.0], [-8.28, 5.898, 0.0], [0.0, 0.0, 56.0]], "symbols": "In As Al As In As Al As In As Al As In As Al As In As Al As In As Al As In As Al As In As Al As In As Al As In As Al As In As Al As In As Al As In As Al As In As Al As In As Al As In As Al As In As Al As In As Al As In As Al As In As Al As In As Al As In As Al As In As Al As In As Al As N C Zn N N Zn C N N C Zn N N Zn C N N C Zn N N Zn C N N C Zn N N Zn C N N C Zn N N Zn C N N C Zn N N Zn C N N C Zn N N Zn C N N C Zn N N Zn C N N C Zn N N Zn C N N C Zn N N Zn C N N C Zn N N Zn C N N C Zn N N Zn C N N C Zn N N Zn C N N C Zn N N Zn C N N C Zn N N Zn C N N C Zn N N Zn C N N C Zn N N Zn C N N C Zn N N Zn C N", "substrate_atoms": 96, "positions_from_the_learned_potential_A": [[-4.14, 5.46, 7.84], [-2.07, 9.97, 7.18], [-2.07, 8.85, 9.36], [-4.14, 7.5, 9.43], [-4.14, 5.88, 11.52], [-2.07, 10.16, 11.49], [-2.07, 8.85, 13.57], [-4.14, 7.5, 13.57], [-4.14, 5.9, 15.64], [-2.07, 10.2, 15.64], [-2.07, 8.85, 17.71], [-4.14, 7.5, 17.71], [-4.14, 5.9, 19.78], [-2.07, 10.2, 19.78], [-2.07, 8.85, 21.85], [-4.14, 7.5, 21.85], [-4.14, 5.9, 23.92], [-2.07, 10.2, 23.92], [-2.08, 8.82, 25.99], [-4.16, 7.49, 26.0], [-4.21, 6.03, 28.19], [-2.05, 10.11, 28.07], [-1.82, 8.74, 30.12], [-4.14, 7.64, 30.26], [-0.0, 11.36, 7.84], [2.07, 4.08, 7.18], [2.07, 2.95, 9.36], [0.0, 1.6, 9.43], [0.0, 11.78, 11.52], [2.07, 4.27, 11.49], [2.07, 2.95, 13.57], [0.0, 1.6, 13.57], [0.0, 0.0, 15.64], [2.07, 4.3, 15.64], [2.07, 2.95, 17.71], [0.0, 1.6, 17.71], [0.0, 0.0, 19.78], [2.07, 4.3, 19.78], [2.07, 2.95, 21.85], [0.0, 1.6, 21.85], [0.0, 0.0, 23.92], [2.07, 4.3, 23.92], [2.06, 2.93, 25.99], [-0.02, 1.6, 25.99], [-0.04, 11.73, 28.04], [2.08, 4.23, 28.08], [1.92, 2.9, 30.17], [-0.19, 1.55, 30.07], [-0.0, 5.46, 7.84], [2.07, 9.97, 7.18], [2.07, 8.85, 9.36], [0.0, 7.5, 9.43], [0.0, 5.88, 11.52], [2.07, 10.16, 11.49], [2.07, 8.85, 13.57], [0.0, 7.5, 13.57], [0.0, 5.9, 15.64], [2.07, 10.2, 15.64], [2.07, 8.85, 17.71], [0.0, 7.5, 17.71], [0.0, 5.9, 19.78], [2.07, 10.2, 19.78], [2.07, 8.85, 21.85], [0.0, 7.5, 21.85], [0.0, 5.9, 23.92], [2.07, 10.2, 23.92], [2.11, 8.85, 26.0], [0.02, 7.52, 25.98], [0.09, 5.88, 28.02], [2.08, 10.23, 28.07], [2.03, 8.68, 29.99], [0.11, 7.2, 30.22], [4.14, 5.46, 7.84], [-2.07, 4.08, 7.18], [-2.07, 2.95, 9.36], [4.14, 7.5, 9.43], [4.14, 5.88, 11.52], [-2.07, 4.27, 11.49], [-2.07, 2.95, 13.57], [4.14, 7.5, 13.57], [4.14, 5.9, 15.64], [-2.07, 4.3, 15.64], [-2.07, 2.95, 17.71], [4.14, 7.5, 17.71], [4.14, 5.9, 19.78], [-2.07, 4.3, 19.78], [-2.07, 2.95, 21.85], [4.14, 7.5, 21.85], [4.14, 5.9, 23.92], [-2.07, 4.3, 23.92], [-2.11, 2.93, 25.93], [4.13, 7.44, 26.01], [4.14, 5.84, 28.15], [-2.11, 4.49, 27.83], [-2.19, 2.68, 29.36], [4.18, 7.47, 30.16], [4.1, 6.81, 48.82], [2.99, 7.2, 48.64], [1.73, 9.47, 48.01], [1.83, 7.63, 48.48], [-4.95, 4.61, 48.06], [5.79, 6.61, 47.98], [-3.83, 4.29, 47.7], [-2.72, 4.06, 47.25], [5.61, 6.89, 45.92], [4.48, 6.64, 45.52], [0.29, 10.26, 45.27], [3.36, 6.33, 45.16], [1.95, 9.25, 45.02], [1.67, 7.26, 44.82], [3.06, 9.6, 44.65], [-4.1, 3.99, 44.25], [-1.35, 1.08, 42.84], [5.85, 7.36, 42.41], [-3.83, 3.85, 42.25], [4.78, 7.77, 42.01], [0.64, 10.72, 42.01], [3.07, 6.8, 41.77], [1.71, 10.31, 41.6], [-5.49, 4.03, 41.17], [2.79, 6.96, 39.77], [7.23, 6.58, 39.34], [-5.21, 4.2, 39.18], [6.16, 6.18, 38.93], [-3.5, 3.23, 38.94], [4.45, 7.15, 38.7], [-2.43, 3.64, 38.53], [1.41, 9.91, 38.1], [4.22, 6.99, 36.65], [3.09, 7.29, 36.31], [1.62, 9.62, 36.11], [1.96, 7.65, 36.01], [-4.98, 4.67, 35.77], [5.8, 6.66, 35.49], [-3.85, 4.32, 35.5], [-2.71, 4.02, 35.16], [5.49, 6.94, 33.45], [4.32, 6.7, 33.19], [0.23, 10.14, 32.85], [3.15, 6.37, 33.02], [1.85, 9.3, 31.88], [1.46, 7.21, 32.4], [-5.26, 3.79, 32.23], [-4.16, 4.13, 32.45], [-6.94, 6.81, 48.82], [0.23, 1.3, 48.64], [-1.03, 3.57, 48.01], [-0.93, 1.73, 48.48], [0.57, 4.61, 48.06], [-5.25, 6.61, 47.98], [1.69, 4.29, 47.7], [2.8, 4.06, 47.25], [-5.43, 6.89, 45.92], [-6.55, 6.64, 45.52], [-2.47, 4.37, 45.27], [0.6, 0.43, 45.16], [-0.81, 3.35, 45.02], [-1.09, 1.36, 44.82], [0.3, 3.7, 44.65], [1.42, 3.99, 44.25], [-4.11, 6.98, 42.84], [-5.19, 7.36, 42.41], [1.69, 3.85, 42.25], [2.02, 1.87, 42.01], [-2.12, 4.82, 42.01], [0.31, 0.9, 41.77], [-1.05, 4.41, 41.6], [0.03, 4.03, 41.17], [0.03, 1.06, 39.77], [-3.81, 6.58, 39.34], [0.31, 4.2, 39.18], [-4.88, 6.18, 38.93], [2.02, 3.23, 38.94], [1.69, 1.25, 38.7], [3.09, 3.64, 38.53], [-1.35, 4.01, 38.1], [1.39, 1.06, 36.71], [0.28, 1.36, 36.3], [-1.08, 3.69, 36.17], [-0.82, 1.72, 35.92], [0.54, 4.71, 35.81], [-5.25, 6.66, 35.67], [1.66, 4.35, 35.51], [2.78, 4.05, 35.13], [-5.61, 6.95, 33.7], [-6.72, 6.6, 33.34], [-2.4, 4.37, 33.23], [0.44, 0.33, 33.04], [-0.73, 3.48, 32.68], [-1.14, 1.36, 32.36], [0.39, 3.69, 32.29], [1.56, 3.79, 31.87], [-1.42, 6.81, 48.82], [-2.53, 7.2, 48.64], [4.49, 3.57, 48.01], [-3.69, 7.63, 48.48], [6.09, 4.61, 48.06], [0.27, 6.61, 47.98], [-1.07, 10.19, 47.7], [0.04, 9.96, 47.25], [0.09, 6.89, 45.92], [-1.03, 6.64, 45.52], [3.05, 4.37, 45.27], [-2.16, 6.33, 45.16], [-3.56, 9.25, 45.02], [-3.85, 7.26, 44.82], [-2.45, 9.6, 44.65], [-1.34, 9.89, 44.25], [1.41, 6.98, 42.84], [0.33, 7.36, 42.41], [-1.07, 9.74, 42.25], [-0.74, 7.77, 42.01], [3.4, 4.82, 42.01], [-2.45, 6.8, 41.77], [4.47, 4.41, 41.6], [5.55, 4.03, 41.17], [-2.73, 6.96, 39.77], [1.71, 6.58, 39.34], [5.83, 4.2, 39.18], [0.64, 6.18, 38.93], [-0.74, 9.12, 38.94], [-1.07, 7.15, 38.7], [0.33, 9.53, 38.53], [4.17, 4.01, 38.1], [-1.35, 7.02, 36.7], [-2.48, 7.3, 36.33], [4.45, 3.74, 36.13], [-3.6, 7.64, 36.01], [6.13, 4.67, 35.67], [0.29, 6.69, 35.67], [-1.05, 10.19, 35.3], [0.06, 9.86, 34.88], [0.0, 7.01, 33.69], [-1.15, 6.73, 33.37], [2.99, 4.37, 33.18], [-2.28, 6.37, 33.11], [4.7, 3.43, 32.97], [-3.99, 7.21, 32.61], [-2.55, 9.59, 32.41], [-1.48, 9.73, 31.78]], "relaxed_positions_A": [[-4.14, 5.46, 7.84], [-2.07, 9.97, 7.18], [-2.07, 8.85, 9.36], [-4.14, 7.5, 9.43], [-4.14, 5.88, 11.52], [-2.07, 10.16, 11.49], [-2.07, 8.85, 13.57], [-4.14, 7.5, 13.57], [-4.14, 5.9, 15.64], [-2.07, 10.2, 15.64], [-2.07, 8.85, 17.71], [-4.14, 7.5, 17.71], [-4.14, 5.9, 19.78], [-2.07, 10.2, 19.78], [-2.07, 8.85, 21.85], [-4.14, 7.5, 21.85], [-4.14, 5.9, 23.92], [-2.07, 10.2, 23.92], [-2.07, 8.83, 25.98], [-4.15, 7.49, 26.01], [-4.21, 6.03, 28.2], [-2.06, 10.13, 28.07], [-1.82, 8.76, 30.12], [-4.15, 7.67, 30.26], [-0.0, 11.36, 7.84], [2.07, 4.08, 7.18], [2.07, 2.95, 9.36], [0.0, 1.6, 9.43], [0.0, 11.78, 11.52], [2.07, 4.27, 11.49], [2.07, 2.95, 13.57], [0.0, 1.6, 13.57], [0.0, 0.0, 15.64], [2.07, 4.3, 15.64], [2.07, 2.95, 17.71], [0.0, 1.6, 17.71], [0.0, 0.0, 19.78], [2.07, 4.3, 19.78], [2.07, 2.95, 21.85], [0.0, 1.6, 21.85], [0.0, 0.0, 23.92], [2.07, 4.3, 23.92], [2.07, 2.93, 25.98], [-0.02, 1.61, 25.99], [-0.04, 11.74, 28.02], [2.08, 4.23, 28.07], [1.91, 2.93, 30.17], [-0.19, 1.55, 30.09], [-0.0, 5.46, 7.84], [2.07, 9.97, 7.18], [2.07, 8.85, 9.36], [0.0, 7.5, 9.43], [0.0, 5.88, 11.52], [2.07, 10.16, 11.49], [2.07, 8.85, 13.57], [0.0, 7.5, 13.57], [0.0, 5.9, 15.64], [2.07, 10.2, 15.64], [2.07, 8.85, 17.71], [0.0, 7.5, 17.71], [0.0, 5.9, 19.78], [2.07, 10.2, 19.78], [2.07, 8.85, 21.85], [0.0, 7.5, 21.85], [0.0, 5.9, 23.92], [2.07, 10.2, 23.92], [2.1, 8.86, 26.0], [0.02, 7.52, 25.99], [0.09, 5.87, 28.01], [2.08, 10.24, 28.08], [2.02, 8.67, 29.97], [0.09, 7.2, 30.22], [4.14, 5.46, 7.84], [-2.07, 4.08, 7.18], [-2.07, 2.95, 9.36], [4.14, 7.5, 9.43], [4.14, 5.88, 11.52], [-2.07, 4.27, 11.49], [-2.07, 2.95, 13.57], [4.14, 7.5, 13.57], [4.14, 5.9, 15.64], [-2.07, 4.3, 15.64], [-2.07, 2.95, 17.71], [4.14, 7.5, 17.71], [4.14, 5.9, 19.78], [-2.07, 4.3, 19.78], [-2.07, 2.95, 21.85], [4.14, 7.5, 21.85], [4.14, 5.9, 23.92], [-2.07, 4.3, 23.92], [-2.11, 2.94, 25.94], [4.13, 7.44, 26.02], [4.14, 5.85, 28.13], [-2.12, 4.48, 27.87], [-2.2, 2.67, 29.41], [4.15, 7.43, 30.19], [4.1, 6.79, 48.85], [3.0, 7.19, 48.66], [1.73, 9.45, 48.04], [1.83, 7.61, 48.5], [-4.94, 4.59, 48.09], [5.79, 6.6, 48.0], [-3.82, 4.27, 47.72], [-2.71, 4.04, 47.28], [5.62, 6.87, 45.95], [4.49, 6.63, 45.55], [0.29, 10.25, 45.3], [3.37, 6.31, 45.18], [1.96, 9.23, 45.05], [1.68, 7.24, 44.85], [3.07, 9.58, 44.68], [-4.1, 3.98, 44.28], [-1.35, 1.07, 42.87], [5.85, 7.34, 42.44], [-3.82, 3.83, 42.28], [4.78, 7.76, 42.04], [0.64, 10.71, 42.04], [3.08, 6.78, 41.8], [1.71, 10.29, 41.63], [-5.49, 4.02, 41.2], [2.79, 6.94, 39.8], [7.23, 6.57, 39.37], [-5.2, 4.19, 39.2], [6.16, 6.16, 38.96], [-3.5, 3.21, 38.97], [4.46, 7.14, 38.72], [-2.43, 3.62, 38.56], [1.41, 9.89, 38.13], [4.23, 6.98, 36.68], [3.1, 7.29, 36.33], [1.63, 9.63, 36.13], [1.97, 7.65, 36.03], [-4.97, 4.68, 35.8], [5.81, 6.67, 35.51], [-3.84, 4.32, 35.51], [-2.71, 4.02, 35.16], [5.49, 6.93, 33.48], [4.31, 6.69, 33.22], [0.22, 10.1, 32.84], [3.14, 6.37, 33.05], [1.84, 9.3, 31.86], [1.45, 7.18, 32.37], [-5.27, 3.8, 32.22], [-4.16, 4.11, 32.45], [-6.93, 6.79, 48.85], [0.24, 1.29, 48.66], [-1.03, 3.55, 48.04], [-0.93, 1.72, 48.5], [0.58, 4.59, 48.09], [-5.25, 6.6, 48.0], [1.7, 4.27, 47.72], [2.81, 4.04, 47.28], [-5.42, 6.87, 45.95], [-6.55, 6.63, 45.55], [-2.47, 4.35, 45.3], [0.61, 0.41, 45.18], [-0.8, 3.33, 45.05], [-1.08, 1.34, 44.85], [0.31, 3.68, 44.68], [1.42, 3.98, 44.28], [-4.11, 6.96, 42.87], [-5.18, 7.34, 42.44], [1.7, 3.83, 42.28], [2.02, 1.86, 42.04], [-2.12, 4.81, 42.04], [0.32, 0.88, 41.8], [-1.05, 4.39, 41.63], [0.03, 4.02, 41.2], [0.03, 1.04, 39.8], [-3.81, 6.57, 39.37], [0.32, 4.19, 39.2], [-4.88, 6.16, 38.96], [2.02, 3.21, 38.97], [1.7, 1.24, 38.72], [3.09, 3.62, 38.56], [-1.35, 3.99, 38.13], [1.39, 1.05, 36.73], [0.28, 1.36, 36.31], [-1.08, 3.7, 36.18], [-0.82, 1.73, 35.93], [0.55, 4.72, 35.85], [-5.25, 6.67, 35.68], [1.67, 4.36, 35.53], [2.79, 4.06, 35.14], [-5.61, 6.94, 33.71], [-6.73, 6.58, 33.36], [-2.4, 4.35, 33.21], [0.44, 0.29, 33.06], [-0.72, 3.46, 32.72], [-1.15, 1.31, 32.36], [0.4, 3.69, 32.32], [1.56, 3.8, 31.87], [-1.42, 6.79, 48.85], [-2.52, 7.19, 48.66], [4.49, 3.55, 48.04], [-3.69, 7.61, 48.5], [6.1, 4.59, 48.09], [0.27, 6.6, 48.0], [-1.06, 10.17, 47.72], [0.05, 9.94, 47.28], [0.1, 6.87, 45.95], [-1.03, 6.63, 45.55], [3.05, 4.35, 45.3], [-2.15, 6.31, 45.18], [-3.56, 9.23, 45.05], [-3.84, 7.24, 44.85], [-2.45, 9.58, 44.68], [-1.34, 9.87, 44.28], [1.41, 6.96, 42.87], [0.33, 7.34, 42.44], [-1.06, 9.73, 42.28], [-0.74, 7.76, 42.04], [3.4, 4.81, 42.04], [-2.44, 6.78, 41.8], [4.47, 4.39, 41.63], [5.55, 4.02, 41.2], [-2.73, 6.94, 39.8], [1.71, 6.57, 39.37], [5.84, 4.19, 39.2], [0.64, 6.16, 38.96], [-0.74, 9.11, 38.97], [-1.06, 7.14, 38.72], [0.33, 9.52, 38.56], [4.17, 3.99, 38.13], [-1.34, 7.01, 36.73], [-2.47, 7.3, 36.35], [4.46, 3.75, 36.14], [-3.59, 7.65, 36.02], [6.15, 4.68, 35.69], [0.3, 6.71, 35.68], [-1.04, 10.19, 35.32], [0.07, 9.85, 34.9], [0.01, 7.01, 33.71], [-1.14, 6.72, 33.39], [2.99, 4.35, 33.17], [-2.27, 6.36, 33.11], [4.7, 3.41, 33.02], [-4.0, 7.19, 32.6], [-2.55, 9.58, 32.45], [-1.5, 9.71, 31.79]], "largest_force_eV_per_A": 0.066}, "run_times": ["structure search with the learned potential PET-MAD and D3 (240 atoms): 877 s on 16 vCPUs (AMD EPYC).", "r²SCAN+rVV10 potentials and edges of a bulk crystal in our DFT code, 2 runs (4 to 16 atoms): 4 to 10 s each on 16 vCPUs (AMD EPYC).", "HSE06 band edges of a bulk crystal in our DFT code, 2 runs (4 to 16 atoms): 7 to 15 s each on 16 vCPUs (AMD EPYC).", "r²SCAN+rVV10 relaxation of a slab in our DFT code, 5 runs (96 to 240 atoms): 86 to 770 s each on 16 vCPUs (Intel Xeon).", "r²SCAN+rVV10 single point of a slab in our DFT code, 5 runs (96 to 240 atoms): 63 to 324 s each on 16 vCPUs (Intel Xeon)."]}